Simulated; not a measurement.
{"formula": "Cu2CrTe4", "space_group": "I-42m", "property": "Bader charges", "method": {"name": "r²SCAN+rVV10, with Bader's analysis of the density", "program": "our DFT code", "known_error": "In our tests on over 100 crystals, our DFT code's and VASP's mean charges of an element differed by 0.01 e in the median, and by about 0.3 e at most, in perchlorates, where our DFT code's match a calculation with all the electrons."}, "notes": ["A Bader charge is not an oxidation state: in a salt it's usually smaller, and in an alloy it also counts how the atoms share the space.", "Our own script averages the atoms' charges, and gives any maximum of the density on a bond between two like atoms of a non-metal or metalloid to those atoms.", "Electrons between the atoms, as in an electride, count as an atom's unless the density has a maximum there.", "The values leave out spin–orbit coupling.", "The remaining notes are on the crystal's structure and ground state.", "r²SCAN+rVV10 can give a metal moments that are too large, or that the real one lacks, and can choose the wrong order."], "caution": "The crystal's structure or ground state is in some doubt; see the notes after the results.", "structure": {"cell": {"a": 5.635, "c": 11.615}, "sites": [["Cu", "4c", 0, 0.5, 0], ["Cr", "2a", 0, 0, 0], ["Te", "8i", 0.2507, 0.2507, 0.1353]], "relaxed_in": "r²SCAN+rVV10", "starting_structure": "a guess, made by putting other elements into a structure that a learned potential had relaxed, and scaling its cell"}, "values": {"mean_charges_e": {"Cu": 0.13, "Cr": 0.89, "Te": -0.29}, "mean_basin_volumes_Å3": {"Cu": 15.3, "Cr": 12.6, "Te": 35.3}}, "ground_state": {"method": "r²SCAN+rVV10", "program": "our DFT code", "energy_above_hull_meV_per_atom": 193, "magnetic_order": "antiferromagnetic"}, "notes_on_the_results": {"notes": ["The remaining notes are on the crystal's structure and ground state.", "In its magnetic order, a distortion strains the crystal by up to 1.6% and shifts atoms by up to 0.02 Å, which is averaged out in the structure that is given."]}, "run_times": {"this_property": ["Our DFT code, r²SCAN+rVV10 single point with Bader charges (14 atoms, 240 k-points, spin-polarised): 91 s on 16 vCPUs (AMD EPYC)."]}}